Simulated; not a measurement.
{"formula": "Ag2Ga3", "space_group": "P-3m1", "property": "orbital make-up of the electronic states", "method": {"name": "r²SCAN, with Löwdin's projections of the states", "program": "our DFT code", "known_error": "In our tests on 61 crystals, our DFT code and VASP agreed within 0.05 eV on a centre and 1 point on a share nine times in ten, but another choice of orbitals often changes a share by 10 to 60% of itself, and typically moves a centre by 0.1 eV, or by 0.3 for an early metal's d and 0.7 for a metal's p."}, "notes": ["Our DFT code projects the states on free atoms' orbitals, made orthogonal by Löwdin's method, and our own script averages over energy, so counts and shares are approximate.", "A shell's centre is the mean energy of the middle 80% of its filled states, over all its element's atoms, and its marks are the means around their 10% and 90% points. Its count includes its share of the bonds, so a formally empty shell has one too.", "Energies are from the Fermi level, and states are counted down to −12 eV, or −17 for Ga 4s and Ga 4p. A shell may have gaps between its marks, so its centre is a mean and needn't be a level. Weight in a distant band can pull a mark far out, and the centre too.", "Densities of states are of both spins, and are converged to about 5%, except beside narrow peaks and in dips. Those at the Fermi level are averaged over about 0.1 eV, so beside a steep edge they take in its tail.", "The rest of the states lies in shells that aren't named, such as most elements' outer s, or in no orbital, as between the atoms. Most metals' empty p shells aren't projected on, so their neighbours' counts and shares take in part of that weight."], "values": {"filled_shells": {"Ag 4d": {"electrons_per_atom": 9.7, "centre_eV": -5.74, "lower_mark_eV": -6.9, "upper_mark_eV": -4.5}, "Ga 4s": {"electrons_per_atom": 1.3, "centre_eV": -6.12, "lower_mark_eV": -9.2, "upper_mark_eV": -1.2}, "Ga 4p": {"electrons_per_atom": 2.1, "centre_eV": -3.73, "lower_mark_eV": -8.0, "upper_mark_eV": -0.6}}, "states_at_the_fermi_level_per_eV_per_atom": 0.33, "mean_states_per_eV_per_atom_in_ranges_from_the_fermi_level": {"−1.5 to 0 eV": 0.3, "−0.3 to 0 eV": 0.36, "0 to 0.3 eV": 0.35, "0 to 1.5 eV": 0.35}, "shares_at_the_fermi_level_percent": {"Ga 4p": 58, "Ga 4s": 24, "Ag 4d": 9, "the rest": 9}, "states_at_the_fermi_level_per_eV_per_atom_of_its_element": {"Ag 4d": 0.077, "Ga 4s": 0.13, "Ga 4p": 0.33}}, "structure": {"cell": {"a": 4.391, "c": 5.608}, "sites": [["Ag", "2d", "1/3", "2/3", 0.1667], ["Ga", "1a", 0, 0, 0], ["Ga", "2d", "1/3", "2/3", 0.6384]], "relaxed_in": "r²SCAN", "starting_structure": "a guess, made by putting other elements into a known structure and scaling its cell"}, "ground_state": {"method": "r²SCAN", "program": "our DFT code", "energy_above_hull_meV_per_atom": 130, "magnetic_order": "none"}, "notes_on_the_results": {"notes": ["Within 1.5 eV of the Fermi level the density of states, per eV and atom and averaged over about 0.1 eV, is highest (0.40) at +1.15 eV. Within 1.5 eV of the Fermi level it is lowest (0.24) at −1.05 eV."]}, "run_times": {"this_property": ["Our DFT code, r²SCAN single point with density of states (5 atoms, 567 k-points, 3,468-point k-mesh for the density of states): 34 s on 4 vCPUs (AMD EPYC)."]}}